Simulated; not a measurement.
{"material": "Pm-3m YPd₃(111) on P2₁2₁2₁ ZnO₂H₂(010)", "family": "metals on semiconductors and insulators", "design": {"substrate": "ZnO2H2", "film": "YPd3", "fit": 1}, "method": "One abrupt interface between two stoichiometric slabs in vacuum, at 0 K, with the film strained to the substrate. Indices are on the axes of each space group's standard setting. Each crystal was relaxed beforehand in r²SCAN+rVV10 in VASP. The learned potential PET-MAD ranked its faces and endings, and with D3 chose the arrangement, and but for magnetic metals and some other magnets set the film's thinning and inner displacements and each slab's far face, which DFT holds as they are. r²SCAN+rVV10 in our DFT code (PAW, 480 eV, dipole correction) relaxed up to 6 Å on each side of the interface, and the same atoms of each slab alone, for up to three pairs of endings. The values are those of the pair with the highest work of separation less the cost of its two cuts, which is the potential's less what the bare slabs gain in DFT. Band edges are those of the unstrained bulk crystals in HSE06, plus any spin–orbit shift from r²SCAN in VASP, lined up by the atoms' potentials in each slab's middle, and followed to the interface along any field there.", "check_against_measurements": {"summary": "The barriers were compared with published measurements on 249 pairs, whatever face was measured and with a pair's two barriers related by its measured gap, and were 0.45 eV off for electrons and 0.53 for holes (root mean square), with the largest misses on wide gaps. Their differences between two substrates under one metal beat predicting none, though for electrons only narrowly without the gaps of over 5 eV, but those between two metals on one substrate didn't: they were 0.44 eV off against 0.38, though 70% of those measured at 0.2 eV or more had the right sign. The works were compared with those of 62 pairs, mostly from liquid drops on ceramics or glass and then raised by 28% (the median by which the solid metals' calculated surface energies exceed their liquids' measured surface tensions), and were 0.76 J/m² too high on average, most of all on nitrides, SiC and diamond, and their differences were worse than predicting none (1.04 against 0.54 J/m²). The dipole is unchecked. Where two metals' barriers were calculated to differ by 0.65 eV or more, the measured difference was typically a third of that, so a ranking of metals is the calculation's, and may not hold in real contacts. The 25 electron barriers that were calculated at 0.6 eV or less, with 1.5 eV or more for holes, were 0.5 eV too low on average. About a fifth of the library was added after this comparison: most of its magnets, ordered alloys and semimetals, every crystal of over 24 atoms, and those with Pr, Nd or a noble gas. Eleven electron barriers with those metals, seven of them Cr's, were then 0.77 eV off, or 0.43 without Cr on BN, which was 2.2 eV too low. Three more were stopped unfinished.", "properties": {"electron barrier": {"bar": "missed, with an error in a change of substrate of 0.63 eV, against a bar of 0.40 and 1.31 for predicting no change", "least_change_taken_as_resolved": "0.65 eV"}, "hole barrier": {"bar": "missed, with an error in a change of substrate of 0.80 eV, against a bar of 0.40 and 1.71 for predicting no change", "least_change_taken_as_resolved": "0.8 eV"}}, "failed": {"a barrier's change between two metals on one substrate": "an error of 0.44 eV, against a bar of 0.40 and 0.38 for predicting no change", "work of separation": "an error in a change of 1.04 J/m², against a bar of 0.45 and 0.54 for predicting no change"}}, "known_limit": "Against measurements of liquid metals on crystals with a gap, this method's works of separation did worse than predicting no change. They are those of ideal, clean faces, and can be many times the measured ones, above all on diamond, SiC and nitrides.", "warnings": ["Nothing tests how far the two crystals would react in time, or whether this interface could be grown. Other faces, endings or oxygen contents can give very different values."], "caution": "Some of these results are doubtful; see the notes after them.", "substrate": {"formula": "ZnO2H2", "space_group": "P2_12_12_1", "lattice_lengths_A": [4.765, 5.058, 8.44], "face": "(010)", "cells_in_the_ending": 1, "outer_planes_before_relaxing": "ZnOH₂, O at 0.4 Å, ZnOH₂ at 1.1 Å, O at 1.4 Å", "on_the_relaxed_bare_face": "each element's outermost atom lies at a depth of 0.0 Å for O, 0.0 Å for H and 0.6 Å for Zn", "hse06_gap_eV": 4.92, "r2scan_rvv10_gap_without_spin_orbit_coupling_eV": 3.35, "spin_orbit_coupling_included": true, "bare_ionisation_energy_eV": 8.09, "bare_electron_affinity_eV": 3.16}, "film": {"formula": "YPd3", "space_group": "Pm-3m", "lattice_lengths_A": [4.083, 4.083, 4.083], "face": "(111)", "cells_in_the_ending": 1, "outer_planes_before_relaxing": "YPd₃, YPd₃ at 2.4 Å", "on_the_relaxed_bare_face": "each element's outermost atom lies at a depth of 0.0 Å for Y and 0.2 Å for Pd", "note": "The lattice lengths are the unstrained crystal's, and the bare levels the strained film's.", "bare_work_function_eV": 4.1}, "fit": "3 cells of YPd₃(111) on 2 of ZnO₂H₂(010), with [11-2] along [100], in 80.4 Å² and 220 atoms; the film is strained by −2.5% and −4.7% in the plane and +2.9% along its normal", "values": {"electron_barrier_eV": 0.69, "hole_barrier_eV": 4.23, "work_of_separation_J_per_m2": 1.65, "shortest_distance_across_A": 2.25, "interface_dipole_eV": 0.25}, "standard_errors": {}, "definitions": {"electron_barrier_eV": "The substrate's conduction edge less the Fermi level.", "hole_barrier_eV": "The Fermi level less the substrate's valence edge.", "work_of_separation_J_per_m2": "The energy to part the interface into two relaxed slabs, with the film still strained.", "shortest_distance_across_A": "The shortest distance between an atom of the substrate and one of the film.", "interface_dipole_eV": "How far joining raises the film's levels against the substrate's, from where a common vacuum level puts them."}, "search": ["the learned potential PET-MAD, with D3's dispersion, relaxed 32 placings, and has a work of separation of 1.71 J/m² for this one", "ZnO₂H₂ ends, before relaxing and in one cell of its face, in ZnOH₂, O at 0.4 Å, ZnOH₂ at 1.1 Å, O at 1.4 Å", "YPd₃ ends, before relaxing and in one cell of its face, in YPd₃, YPd₃ at 2.4 Å"], "other_endings": [], "bonding": "shortest distance across 2.25 Å (Y–O, the film's atom first); contacts within 1.17 times their covalent radii and 0.7 Å of both atoms' shortest: Y–O 8.7 per nm² at 2.25–2.57 Å, Pd–Zn 7.5 per nm² at 2.46–2.57 Å", "structure": {"cell_A": [[-9.531, 0.0, 0.0], [-4.765, -8.44, 0.0], [0.0, 0.0, 44.8]], "symbols": "O H Zn H O O H Zn H O O H Zn H O O H Zn H O O H Zn H O O H Zn H O O H Zn H O O H Zn H O O H Zn H O O H Zn H O O H Zn H O O H Zn H O O H Zn H O O H Zn H O O H Zn H O O H Zn H O O H Zn H O O H Zn H O O H Zn H O O H Zn H O O H Zn H O O H Zn H O O H Zn H O O H Zn H O O H Zn H O O H Zn H O O H Zn H O O H Zn H O O H Zn H O O H Zn H O O H Zn H O O H Zn H O Y Pd Pd Pd Y Pd Pd Pd Y Pd Pd Pd Y Pd Pd Pd Y Pd Pd Pd Y Pd Pd Pd Y Pd Pd Pd Y Pd Pd Pd Y Pd Pd Pd Y Pd Pd Pd Y Pd Pd Pd Y Pd Pd Pd Y Pd Pd Pd Y Pd Pd Pd Y Pd Pd Pd", "substrate_atoms": 160, "positions_from_the_learned_potential_A": [[-8.97, -0.67, 6.84], [-4.94, -1.4, 6.88], [-5.01, -7.58, 7.43], [-8.8, -5.26, 7.17], [-6.12, -2.29, 7.15], [-8.82, -5.96, 7.83], [-5.83, -2.88, 7.86], [-7.45, -1.2, 7.9], [-7.32, -7.01, 8.04], [-6.7, -7.73, 8.26], [-5.27, -3.52, 9.52], [-9.33, -2.83, 9.58], [-9.18, -5.23, 9.65], [-6.02, -7.15, 9.78], [-7.95, -1.85, 9.71], [-5.59, -6.58, 10.44], [-8.31, -1.23, 10.38], [-6.8, -3.12, 10.65], [-6.94, -5.55, 10.69], [-7.66, -4.89, 10.81], [-8.99, -0.69, 11.98], [-4.94, -1.36, 12.1], [-5.11, -7.39, 12.13], [-8.32, -5.5, 12.28], [-6.29, -2.35, 12.34], [-8.67, -6.1, 12.99], [-5.93, -2.94, 13.06], [-7.49, -1.05, 13.2], [-7.33, -7.08, 13.23], [-6.6, -7.75, 13.35], [-5.31, -3.53, 14.51], [-9.35, -2.86, 14.63], [-9.19, -5.27, 14.66], [-5.98, -7.16, 14.81], [-8.01, -1.88, 14.87], [-5.63, -6.57, 15.52], [-8.36, -1.28, 15.58], [-6.8, -3.17, 15.73], [-6.97, -5.58, 15.76], [-7.69, -4.91, 15.88], [-8.99, -0.69, 17.04], [-4.94, -1.36, 17.16], [-5.11, -7.39, 17.19], [-8.32, -5.5, 17.34], [-6.29, -2.35, 17.4], [-8.67, -6.1, 18.05], [-5.93, -2.94, 18.11], [-7.49, -1.05, 18.26], [-7.33, -7.08, 18.29], [-6.6, -7.75, 18.41], [-5.31, -3.53, 19.57], [-9.35, -2.86, 19.69], [-9.19, -5.27, 19.72], [-5.98, -7.16, 19.86], [-8.01, -1.88, 19.93], [-5.63, -6.57, 20.58], [-8.36, -1.28, 20.64], [-6.8, -3.17, 20.79], [-6.97, -5.58, 20.82], [-7.68, -4.9, 20.93], [-8.99, -0.69, 22.19], [-4.92, -1.47, 22.37], [-5.12, -7.38, 22.26], [-8.25, -5.61, 22.21], [-6.45, -2.46, 22.6], [-8.58, -6.23, 22.93], [-6.39, -3.2, 23.22], [-7.48, -0.93, 23.37], [-7.26, -7.16, 23.39], [-6.54, -7.81, 23.56], [-5.17, -3.75, 25.17], [-8.85, -2.91, 24.27], [-9.14, -5.32, 24.46], [-5.41, -7.65, 24.97], [-7.48, -1.41, 25.31], [-4.73, -7.35, 25.61], [-6.62, -1.03, 25.58], [-6.92, -3.27, 26.23], [-6.78, -5.7, 25.5], [-7.55, -5.15, 25.68], [-4.21, -0.67, 6.84], [-9.71, -1.4, 6.88], [-9.77, -7.58, 7.43], [-4.04, -5.26, 7.17], [-1.36, -2.29, 7.15], [-4.05, -5.96, 7.83], [-10.6, -2.88, 7.86], [-2.69, -1.2, 7.9], [-12.09, -7.01, 8.04], [-11.47, -7.73, 8.26], [-10.04, -3.52, 9.52], [-4.57, -2.83, 9.58], [-4.42, -5.23, 9.65], [-10.79, -7.15, 9.78], [-3.18, -1.85, 9.71], [-10.35, -6.58, 10.44], [-3.54, -1.23, 10.38], [-2.04, -3.12, 10.65], [-11.7, -5.55, 10.69], [-2.9, -4.89, 10.81], [-4.22, -0.69, 11.98], [-9.71, -1.36, 12.1], [-9.87, -7.39, 12.13], [-3.55, -5.5, 12.28], [-1.52, -2.35, 12.34], [-3.9, -6.1, 12.99], [-10.7, -2.94, 13.06], [-2.73, -1.05, 13.2], [-12.09, -7.08, 13.23], [-11.37, -7.75, 13.35], [-10.07, -3.53, 14.51], [-4.59, -2.86, 14.63], [-4.42, -5.27, 14.66], [-10.75, -7.16, 14.81], [-3.25, -1.88, 14.87], [-10.39, -6.57, 15.52], [-3.6, -1.28, 15.58], [-2.04, -3.17, 15.73], [-11.73, -5.58, 15.76], [-2.93, -4.91, 15.88], [-4.22, -0.69, 17.04], [-9.71, -1.36, 17.16], [-9.87, -7.39, 17.19], [-3.55, -5.5, 17.34], [-1.52, -2.35, 17.4], [-3.9, -6.1, 18.05], [-10.7, -2.94, 18.11], [-2.73, -1.05, 18.26], [-12.09, -7.08, 18.29], [-11.37, -7.75, 18.41], [-10.07, -3.53, 19.57], [-4.59, -2.86, 19.69], [-4.42, -5.27, 19.72], [-10.75, -7.16, 19.86], [-3.25, -1.88, 19.93], [-10.39, -6.57, 20.58], [-3.6, -1.28, 20.64], [-2.04, -3.17, 20.79], [-11.73, -5.58, 20.82], [-2.92, -4.91, 20.94], [-4.24, -0.79, 22.22], [-9.72, -1.35, 22.3], [-9.88, -7.49, 22.18], [-3.59, -5.44, 22.45], [-1.59, -2.35, 22.5], [-3.96, -6.06, 23.12], [-10.71, -2.95, 23.15], [-2.73, -1.09, 23.47], [-12.0, -7.02, 23.36], [-11.3, -7.69, 23.5], [-9.64, -3.43, 24.45], [-4.86, -3.12, 24.5], [-4.16, -5.58, 25.0], [-10.44, -7.12, 25.44], [-3.23, -1.59, 25.29], [-10.04, -6.34, 25.85], [-3.07, -0.79, 25.82], [-10.22, -3.04, 26.3], [-11.49, -5.23, 25.9], [-2.63, -4.56, 25.65], [-5.46, -0.27, 37.96], [-3.07, -4.48, 37.68], [-12.6, -7.3, 37.68], [-10.22, -5.89, 37.69], [-8.62, -5.89, 35.32], [-10.99, -7.31, 35.38], [-10.99, -4.47, 35.38], [-3.86, -0.26, 35.38], [-11.78, -5.89, 32.95], [-4.63, -1.67, 32.95], [-9.4, -7.29, 32.95], [-7.02, -0.26, 32.95], [-5.41, -0.26, 30.6], [-3.06, -4.45, 30.57], [-12.58, -7.32, 30.53], [-10.17, -5.89, 30.53], [-8.63, -5.92, 27.66], [-11.05, -7.36, 28.24], [-11.0, -4.44, 28.32], [-3.82, -0.29, 28.24], [-10.22, -3.08, 37.96], [-7.84, -7.3, 37.68], [-3.07, -1.67, 37.68], [-0.68, -0.26, 37.69], [-8.62, -0.26, 35.32], [-1.46, -1.68, 35.38], [-6.22, -7.28, 35.38], [-8.62, -3.08, 35.38], [-2.25, -0.26, 32.95], [-9.4, -4.48, 32.95], [-9.4, -1.67, 32.95], [-2.25, -3.07, 32.95], [-10.18, -3.06, 30.6], [-7.81, -7.27, 30.5], [-3.04, -1.69, 30.52], [-0.63, -0.26, 30.52], [-8.6, -0.21, 27.23], [-1.43, -1.6, 28.2], [-6.2, -7.28, 28.24], [-8.54, -3.05, 28.21], [-5.46, -5.89, 37.96], [-7.84, -1.67, 37.68], [-7.84, -4.49, 37.68], [-5.45, -3.08, 37.69], [-3.85, -3.07, 35.32], [-6.22, -4.5, 35.38], [-6.22, -1.65, 35.38], [-3.86, -5.89, 35.38], [-7.02, -3.07, 32.95], [-4.63, -7.29, 32.95], [-4.63, -4.48, 32.95], [-7.02, -5.89, 32.95], [-5.42, -5.9, 30.62], [-7.81, -1.64, 30.51], [-7.82, -4.5, 30.53], [-5.4, -3.06, 30.56], [-3.76, -3.07, 26.99], [-6.11, -4.47, 28.31], [-6.15, -1.69, 28.18], [-3.81, -5.86, 28.28]], "relaxed_positions_A": [[-8.97, -0.67, 6.84], [-4.94, -1.4, 6.88], [-5.01, -7.58, 7.43], [-8.8, -5.26, 7.17], [-6.12, -2.29, 7.15], [-8.82, -5.96, 7.83], [-5.83, -2.88, 7.86], [-7.45, -1.2, 7.9], [-7.32, -7.01, 8.04], [-6.7, -7.73, 8.26], [-5.27, -3.52, 9.52], [-9.33, -2.83, 9.58], [-9.18, -5.23, 9.65], [-6.02, -7.15, 9.78], [-7.95, -1.85, 9.71], [-5.59, -6.58, 10.44], [-8.31, -1.23, 10.38], [-6.8, -3.12, 10.65], [-6.94, -5.55, 10.69], [-7.66, -4.89, 10.81], [-8.99, -0.69, 11.98], [-4.94, -1.36, 12.1], [-5.11, -7.39, 12.13], [-8.32, -5.5, 12.28], [-6.29, -2.35, 12.34], [-8.67, -6.1, 12.99], [-5.93, -2.94, 13.06], [-7.49, -1.05, 13.2], [-7.33, -7.08, 13.23], [-6.6, -7.75, 13.35], [-5.31, -3.53, 14.51], [-9.35, -2.86, 14.63], [-9.19, -5.27, 14.66], [-5.98, -7.16, 14.81], [-8.01, -1.88, 14.87], [-5.63, -6.57, 15.52], [-8.36, -1.28, 15.58], [-6.8, -3.17, 15.73], [-6.97, -5.58, 15.76], [-7.69, -4.91, 15.88], [-8.99, -0.69, 17.04], [-4.94, -1.36, 17.16], [-5.11, -7.39, 17.19], [-8.32, -5.5, 17.34], [-6.29, -2.35, 17.4], [-8.67, -6.1, 18.05], [-5.93, -2.94, 18.11], [-7.49, -1.05, 18.26], [-7.33, -7.08, 18.29], [-6.6, -7.75, 18.41], [-5.31, -3.53, 19.57], [-9.35, -2.86, 19.69], [-9.19, -5.27, 19.72], [-5.98, -7.16, 19.86], [-8.01, -1.88, 19.93], [-5.63, -6.57, 20.58], [-8.36, -1.28, 20.64], [-6.8, -3.17, 20.79], [-6.97, -5.58, 20.82], [-7.68, -4.9, 20.91], [-8.98, -0.69, 22.16], [-4.94, -1.46, 22.33], [-5.12, -7.37, 22.28], [-8.27, -5.6, 22.22], [-6.44, -2.44, 22.57], [-8.6, -6.2, 22.94], [-6.26, -3.13, 23.23], [-7.5, -0.93, 23.39], [-7.27, -7.16, 23.41], [-6.56, -7.83, 23.54], [-5.2, -3.76, 25.14], [-8.86, -2.88, 24.32], [-9.15, -5.29, 24.48], [-5.38, -7.68, 24.96], [-7.5, -1.44, 25.3], [-4.64, -7.39, 25.55], [-6.65, -1.03, 25.59], [-6.89, -3.26, 26.26], [-6.79, -5.68, 25.47], [-7.56, -5.13, 25.69], [-4.21, -0.67, 6.84], [-9.71, -1.4, 6.88], [-9.77, -7.58, 7.43], [-4.04, -5.26, 7.17], [-1.36, -2.29, 7.15], [-4.05, -5.96, 7.83], [-10.6, -2.88, 7.86], [-2.69, -1.2, 7.9], [-12.09, -7.01, 8.04], [-11.47, -7.73, 8.26], [-10.04, -3.52, 9.52], [-4.57, -2.83, 9.58], [-4.42, -5.23, 9.65], [-10.79, -7.15, 9.78], [-3.18, -1.85, 9.71], [-10.35, -6.58, 10.44], [-3.54, -1.23, 10.38], [-2.04, -3.12, 10.65], [-11.7, -5.55, 10.69], [-2.9, -4.89, 10.81], [-4.22, -0.69, 11.98], [-9.71, -1.36, 12.1], [-9.87, -7.39, 12.13], [-3.55, -5.5, 12.28], [-1.52, -2.35, 12.34], [-3.9, -6.1, 12.99], [-10.7, -2.94, 13.06], [-2.73, -1.05, 13.2], [-12.09, -7.08, 13.23], [-11.37, -7.75, 13.35], [-10.07, -3.53, 14.51], [-4.59, -2.86, 14.63], [-4.42, -5.27, 14.66], [-10.75, -7.16, 14.81], [-3.25, -1.88, 14.87], [-10.39, -6.57, 15.52], [-3.6, -1.28, 15.58], [-2.04, -3.17, 15.73], [-11.73, -5.58, 15.76], [-2.93, -4.91, 15.88], [-4.22, -0.69, 17.04], [-9.71, -1.36, 17.16], [-9.87, -7.39, 17.19], [-3.55, -5.5, 17.34], [-1.52, -2.35, 17.4], [-3.9, -6.1, 18.05], [-10.7, -2.94, 18.11], [-2.73, -1.05, 18.26], [-12.09, -7.08, 18.29], [-11.37, -7.75, 18.41], [-10.07, -3.53, 19.57], [-4.59, -2.86, 19.69], [-4.42, -5.27, 19.72], [-10.75, -7.16, 19.86], [-3.25, -1.88, 19.93], [-10.39, -6.57, 20.58], [-3.6, -1.28, 20.64], [-2.04, -3.17, 20.79], [-11.73, -5.58, 20.82], [-2.92, -4.9, 20.91], [-4.24, -0.79, 22.19], [-9.72, -1.34, 22.28], [-9.88, -7.48, 22.2], [-3.62, -5.42, 22.45], [-1.59, -2.35, 22.49], [-3.99, -6.04, 23.12], [-10.69, -2.92, 23.15], [-2.74, -1.11, 23.47], [-12.02, -7.0, 23.37], [-11.32, -7.68, 23.48], [-9.66, -3.4, 24.45], [-4.76, -3.07, 24.62], [-4.17, -5.57, 25.02], [-10.42, -7.13, 25.47], [-3.33, -1.65, 25.25], [-10.01, -6.34, 25.85], [-3.32, -0.83, 25.77], [-10.23, -3.04, 26.32], [-11.5, -5.21, 25.9], [-2.63, -4.54, 25.61], [-5.45, -0.28, 37.97], [-3.07, -4.5, 37.69], [-12.6, -7.32, 37.69], [-10.21, -5.91, 37.7], [-8.61, -5.91, 35.33], [-10.99, -7.33, 35.38], [-10.99, -4.49, 35.39], [-3.86, -0.28, 35.39], [-11.78, -5.9, 32.96], [-4.63, -1.68, 32.96], [-9.4, -7.31, 32.96], [-7.01, -0.28, 32.96], [-5.41, -0.28, 30.6], [-3.06, -4.46, 30.56], [-12.57, -7.33, 30.51], [-10.17, -5.91, 30.53], [-8.62, -5.93, 27.67], [-11.04, -7.36, 28.24], [-10.98, -4.45, 28.32], [-3.81, -0.3, 28.21], [-10.22, -3.1, 37.97], [-7.83, -7.31, 37.69], [-3.07, -1.69, 37.69], [-0.68, -0.28, 37.7], [-8.61, -0.28, 35.33], [-1.46, -1.7, 35.38], [-6.22, -7.3, 35.39], [-8.62, -3.09, 35.39], [-2.25, -0.28, 32.96], [-9.4, -4.5, 32.96], [-9.4, -1.68, 32.96], [-2.25, -3.09, 32.96], [-10.18, -3.07, 30.61], [-7.8, -7.3, 30.5], [-3.04, -1.71, 30.5], [-0.63, -0.28, 30.51], [-8.61, -0.19, 27.25], [-1.42, -1.61, 28.19], [-6.18, -7.29, 28.24], [-8.54, -3.04, 28.2], [-5.45, -5.91, 37.97], [-7.83, -1.69, 37.69], [-7.83, -4.5, 37.69], [-5.45, -3.1, 37.7], [-3.85, -3.09, 35.33], [-6.22, -4.51, 35.38], [-6.22, -1.67, 35.39], [-3.86, -5.91, 35.39], [-7.01, -3.09, 32.96], [-4.63, -7.31, 32.96], [-4.63, -4.5, 32.96], [-7.01, -5.9, 32.96], [-5.41, -5.91, 30.63], [-7.81, -1.65, 30.51], [-7.82, -4.51, 30.51], [-5.41, -3.07, 30.54], [-3.76, -3.09, 27.04], [-6.1, -4.47, 28.3], [-6.14, -1.68, 28.14], [-3.79, -5.86, 28.25]], "largest_force_eV_per_A": 0.041}, "notes_on_the_results": {"warnings": ["The joined cell has rearranged, moving an atom of H in ZnO₂H₂ by 1.7 Å, and another search could end elsewhere.", "The crystals have begun to react or mix, and the values include that. These atoms have lost at least half of their shortest bonds to their own crystal, and are bonded to the other: 1 Zn of ZnO₂H₂ (from O to Pd)."]}, "run_times": ["structure search with the learned potential PET-MAD and D3 (220 atoms): 829 s on 16 vCPUs (Intel Xeon).", "r²SCAN+rVV10 potentials and edges of a bulk crystal in our DFT code (20 atoms): 7 s on 16 vCPUs (AMD EPYC).", "HSE06 band edges of a bulk crystal in our DFT code (20 atoms): 19 s on 16 vCPUs (AMD EPYC).", "r²SCAN+rVV10 relaxation of a slab in our DFT code, 3 runs (60 to 220 atoms): 56 to 295 s each on 16 vCPUs (AMD EPYC, Intel Xeon).", "r²SCAN+rVV10 single point of a slab in our DFT code, 3 runs (60 to 220 atoms): 139 to 685 s each on 16 vCPUs (Intel Xeon)."]}